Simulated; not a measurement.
{"series": "Wet etching of Si(OH)₃–OH by F⁻", "what_changes": "the number of explicit waters", "about": "These values are gathered from the members' own records, and the series may have further members that aren't given here. A pair of members is compared in the methods that have both. The methods disagree on it if two put it in opposite orders, each by more than any stated margin, and it's otherwise too close to tell if one is within that margin. Signs are counted likewise. A percentage is null where the mean size is within the margin. Agreement between methods doesn't show that they're right.", "quantities": [{"quantity": "the free-energy barrier at 25 °C, in kJ/mol, as the largest rise from the separate reactants, their complex or an intermediate", "methods_and_checks": ["Each cluster is a free molecule, whose name gives the bond that breaks after a dash, or as atoms 1 and 2 of its SMILES, and one step's rate isn't a film's etch rate. The functionals' values are def2-TZVPD single points by PySCF 2.15.1, in SMD water unless another continuum is named, on B3LYP-D4's structures, which a learned potential proposed, and with B3LYP-D4's vibrations. Any CCSD(T) is Psi4 1.11's DLPNO, with MP2's correction to the basis limit and ωB97M-V's solvation. The separate reactants are the cluster alone, and the etchant with its waters, each at 1 mol/L but for water, which is pure. Every method's barrier is along the path whose top is the lowest found by ωB97M-V, though it may start from a minimum beside that path, and every method's highest free energy is on that same path, which needn't be the lowest by the other methods. These calculations missed their check against measurements. ωB97M-V's barriers are 13 kJ/mol (17%) off on average for molecules in water, and order 49 of 53 clearly different pairs rightly, but its differences are about as far off as the measured ones are large. Against films' etch rates it's 27 kJ/mol (30%) off for Si, Ge and their compounds, and 44 (54%) too low for metals' oxides. It orders only 24 of 35 clear pairs of films rightly, and wrongly makes nitride faster than silica in dilute HF, and Ge slower than Si in H₂O₂.", {"for": ["no further water molecules", "1 further water molecule"], "about": "The continuum alone hydrates a small ion too weakly, so with few waters the separate reactants lie too high, by tens of kJ/mol where there are none, and the levels above them are too low. The barrier can still be much higher, with so little water to carry a proton or hydrate the group that leaves."}], "members": [{"member": "no further water molecules", "note": "Associative.", "ωB97M-V": 62.1, "PBE0-D3(BJ)": 59.1, "r²SCAN-D4": 58.2, "LC-ωPBE-D3(BJ)": 65.3, "CCSD(T)": 62.3, "ωB97M-V in C-PCM": 60.2}, {"member": "1 further water molecule", "note": "Associative.", "ωB97M-V": 57.1, "PBE0-D3(BJ)": 61.8, "r²SCAN-D4": 56.0, "LC-ωPBE-D3(BJ)": 64.4, "CCSD(T)": 56.8, "ωB97M-V in C-PCM": 57.9}, {"member": "2 further water molecules", "note": "Associative.", "ωB97M-V": 64.7, "PBE0-D3(BJ)": 67.1, "r²SCAN-D4": 61.5, "LC-ωPBE-D3(BJ)": 71.7, "CCSD(T)": 64.0, "ωB97M-V in C-PCM": 62.4}, {"member": "3 further water molecules", "note": "Associative.", "ωB97M-V": 75.6, "PBE0-D3(BJ)": 72.2, "r²SCAN-D4": 61.9, "LC-ωPBE-D3(BJ)": 82.8, "CCSD(T)": 78.6, "ωB97M-V in C-PCM": 66.3}, {"member": "4 further water molecules", "note": "Associative.", "ωB97M-V": 88.3, "PBE0-D3(BJ)": 84.7, "r²SCAN-D4": 72.4, "LC-ωPBE-D3(BJ)": 99.3, "CCSD(T)": 93.1, "ωB97M-V in C-PCM": 74.3}, {"member": "6 further water molecules", "note": "Associative.", "ωB97M-V": 84.6, "PBE0-D3(BJ)": 79.0, "r²SCAN-D4": 70.9, "LC-ωPBE-D3(BJ)": 90.6, "ωB97M-V in C-PCM": 68.3}], "agreement": {"margin": 4.0, "all methods": {"on_each_member's_sign": {"agree": 6, "disagree": 0}, "on_each_pair's_order": {"agree": 9, "disagree": 0, "too_close_to_tell": 6}}, "PBE0-D3(BJ) against ωB97M-V": {"on_each_member's_sign": {"agree": 6, "disagree": 0}, "on_each_pair's_order": {"agree": 12, "disagree": 0, "too_close_to_tell": 3}, "mean_difference": -1.42, "mean_absolute_difference_as_percent_of_the_mean_size": 5.2, "mean_absolute_difference_in_changes_between_members_as_percent_of_their_mean_size": 29.8}, "r²SCAN-D4 against ωB97M-V": {"on_each_member's_sign": {"agree": 6, "disagree": 0}, "on_each_pair's_order": {"agree": 10, "disagree": 0, "too_close_to_tell": 5}, "mean_difference": -8.58, "mean_absolute_difference_as_percent_of_the_mean_size": 11.9, "mean_absolute_difference_in_changes_between_members_as_percent_of_their_mean_size": 49.2}, "LC-ωPBE-D3(BJ) against ωB97M-V": {"on_each_member's_sign": {"agree": 6, "disagree": 0}, "on_each_pair's_order": {"agree": 12, "disagree": 0, "too_close_to_tell": 3}, "mean_difference": 6.95, "mean_absolute_difference_as_percent_of_the_mean_size": 9.6, "mean_absolute_difference_in_changes_between_members_as_percent_of_their_mean_size": 18.4}, "ωB97M-V in C-PCM against ωB97M-V": {"on_each_member's_sign": {"agree": 6, "disagree": 0}, "on_each_pair's_order": {"agree": 10, "disagree": 0, "too_close_to_tell": 5}, "mean_difference": -7.17, "mean_absolute_difference_as_percent_of_the_mean_size": 10.3, "mean_absolute_difference_in_changes_between_members_as_percent_of_their_mean_size": 54.9}, "CCSD(T) against ωB97M-V": {"on_each_member's_sign": {"agree": 5, "disagree": 0}, "on_each_pair's_order": {"agree": 9, "disagree": 0, "too_close_to_tell": 1}, "mean_difference": 1.4, "mean_absolute_difference_as_percent_of_the_mean_size": 2.6, "mean_absolute_difference_in_changes_between_members_as_percent_of_their_mean_size": 18.8}}}, {"quantity": "the path's highest free energy above the separate reactants at 25 °C, in kJ/mol", "methods_and_checks": ["Each cluster is a free molecule, whose name gives the bond that breaks after a dash, or as atoms 1 and 2 of its SMILES, and one step's rate isn't a film's etch rate. The functionals' values are def2-TZVPD single points by PySCF 2.15.1, in SMD water unless another continuum is named, on B3LYP-D4's structures, which a learned potential proposed, and with B3LYP-D4's vibrations. Any CCSD(T) is Psi4 1.11's DLPNO, with MP2's correction to the basis limit and ωB97M-V's solvation. The separate reactants are the cluster alone, and the etchant with its waters, each at 1 mol/L but for water, which is pure. Every method's barrier is along the path whose top is the lowest found by ωB97M-V, though it may start from a minimum beside that path, and every method's highest free energy is on that same path, which needn't be the lowest by the other methods. These calculations missed their check against measurements. ωB97M-V's barriers are 13 kJ/mol (17%) off on average for molecules in water, and order 49 of 53 clearly different pairs rightly, but its differences are about as far off as the measured ones are large. Against films' etch rates it's 27 kJ/mol (30%) off for Si, Ge and their compounds, and 44 (54%) too low for metals' oxides. It orders only 24 of 35 clear pairs of films rightly, and wrongly makes nitride faster than silica in dilute HF, and Ge slower than Si in H₂O₂.", {"for": ["no further water molecules", "1 further water molecule"], "about": "The continuum alone hydrates a small ion too weakly, so with few waters the separate reactants lie too high, by tens of kJ/mol where there are none, and the levels above them are too low. The barrier can still be much higher, with so little water to carry a proton or hydrate the group that leaves."}], "members": [{"member": "no further water molecules", "ωB97M-V": 14.5, "PBE0-D3(BJ)": 15.1, "r²SCAN-D4": 5.1, "LC-ωPBE-D3(BJ)": 25.9, "CCSD(T)": 9.9, "ωB97M-V in C-PCM": 20.7}, {"member": "1 further water molecule", "ωB97M-V": 43.2, "PBE0-D3(BJ)": 43.3, "r²SCAN-D4": 33.2, "LC-ωPBE-D3(BJ)": 53.7, "CCSD(T)": 41.4, "ωB97M-V in C-PCM": 40.7}, {"member": "2 further water molecules", "ωB97M-V": 62.3, "PBE0-D3(BJ)": 60.7, "r²SCAN-D4": 49.9, "LC-ωPBE-D3(BJ)": 71.7, "CCSD(T)": 62.6, "ωB97M-V in C-PCM": 54.6}, {"member": "3 further water molecules", "ωB97M-V": 75.6, "PBE0-D3(BJ)": 72.2, "r²SCAN-D4": 61.9, "LC-ωPBE-D3(BJ)": 82.8, "CCSD(T)": 78.6, "ωB97M-V in C-PCM": 66.3}, {"member": "4 further water molecules", "ωB97M-V": 88.3, "PBE0-D3(BJ)": 84.7, "r²SCAN-D4": 72.4, "LC-ωPBE-D3(BJ)": 99.3, "CCSD(T)": 93.1, "ωB97M-V in C-PCM": 74.3}, {"member": "6 further water molecules", "ωB97M-V": 84.6, "PBE0-D3(BJ)": 79.0, "r²SCAN-D4": 70.9, "LC-ωPBE-D3(BJ)": 90.6, "ωB97M-V in C-PCM": 68.3}], "agreement": {"margin": 4.0, "all methods": {"on_each_member's_sign": {"agree": 6, "disagree": 0}, "on_each_pair's_order": {"agree": 13, "disagree": 0, "too_close_to_tell": 2}}, "PBE0-D3(BJ) against ωB97M-V": {"on_each_member's_sign": {"agree": 6, "disagree": 0}, "on_each_pair's_order": {"agree": 14, "disagree": 0, "too_close_to_tell": 1}, "mean_difference": -2.25, "mean_absolute_difference_as_percent_of_the_mean_size": 4.0, "mean_absolute_difference_in_changes_between_members_as_percent_of_their_mean_size": 8.7}, "r²SCAN-D4 against ωB97M-V": {"on_each_member's_sign": {"agree": 6, "disagree": 0}, "on_each_pair's_order": {"agree": 14, "disagree": 0, "too_close_to_tell": 1}, "mean_difference": -12.5, "mean_absolute_difference_as_percent_of_the_mean_size": 20.4, "mean_absolute_difference_in_changes_between_members_as_percent_of_their_mean_size": 8.9}, "LC-ωPBE-D3(BJ) against ωB97M-V": {"on_each_member's_sign": {"agree": 6, "disagree": 0}, "on_each_pair's_order": {"agree": 14, "disagree": 0, "too_close_to_tell": 1}, "mean_difference": 9.25, "mean_absolute_difference_as_percent_of_the_mean_size": 15.1, "mean_absolute_difference_in_changes_between_members_as_percent_of_their_mean_size": 7.8}, "ωB97M-V in C-PCM against ωB97M-V": {"on_each_member's_sign": {"agree": 6, "disagree": 0}, "on_each_pair's_order": {"agree": 13, "disagree": 0, "too_close_to_tell": 2}, "mean_difference": -7.27, "mean_absolute_difference_as_percent_of_the_mean_size": 15.2, "mean_absolute_difference_in_changes_between_members_as_percent_of_their_mean_size": 29.3}, "CCSD(T) against ωB97M-V": {"on_each_member's_sign": {"agree": 5, "disagree": 0}, "on_each_pair's_order": {"agree": 10, "disagree": 0}, "mean_difference": 0.34, "mean_absolute_difference_as_percent_of_the_mean_size": 5.1, "mean_absolute_difference_in_changes_between_members_as_percent_of_their_mean_size": 13.1}}}]}